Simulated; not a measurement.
{"property": "binding of a point defect to a dislocation", "host": "Ru", "host_structure": "hcp", "dislocation": "prismatic ⟨a⟩ edge dislocation", "burgers_vector": "1/3⟨11-20⟩, 2.69 Å long", "line": "[0001]", "glide_plane": "{1-100}", "defect": "Mo in place of Ru", "series": ["Substitutes for Ru, and its vacancy, at the prismatic ⟨a⟩ edge dislocation in Ru, by defect", "Mo in place of Ru at the dislocations of Ru, by dislocation", "Substitutional Mo at the prismatic ⟨a⟩ edge dislocation in hcp elements, by host"], "definition": "The defect's energy in the perfect crystal less that at its best place found at the core, each over the same cell without it, so that a positive value means attraction. The defect is defined by the atoms added and removed, and may take any shape.", "cell": "A periodic cell of 648 atoms, 8.5 Å long along the line, has two straight dislocations of opposite sign. Each lies 21 Å from the nearest other, and the cell was strained to cancel its mean normal stresses across the line, which leaves shear stresses of up to 0.3 GPa. Like dislocations repeat every 37 Å on a glide plane, which makes a split or spread core narrower than a lone one. One dislocation takes the defect.", "method": "Plane-wave PAW DFT in our DFT code, at 0 K, with no vibrations or spin–orbit coupling. Every run has a cutoff of 330 eV (the middle of its fade, and below the program's default for many elements), with our DFT code's larger frozen core for Ru, and Gaussian smearing of 0.25 eV. PBEsol relaxed the structures, at its own lattice. The values in r²SCAN and RPBE are single points on those, scaled to each one's own volume. Each supercell's energy follows our DFT code's search for lower electronic states, magnetic ones included. The reference is a perfect supercell of 256 atoms with the same length along the line. Forces are under 0.02 eV/Å, with the atoms over 11 Å across the line from the defect held, on a 1×1×2 k-mesh that is shifted by a quarter step. Half-shifted meshes of 2×2×7 and 3×3×7 in the two cells, run from the same moments with no new search, change PBEsol's binding by -0.07 eV, which is added to each method's value. They also decide between places within 0.08 eV.", "search": "At the core the learned potential PET-MAD made 47 relaxations, from unlike sites and from random leaps. DFT relaxed 5 structures: the lowest of those and some sites picked for their strain or bonding. The perfect crystal was searched likewise, with 1 in DFT.", "known_errors": "This kind of calculation narrowly missed its check against measurements. r²SCAN gave 9 of 13 bindings within a factor of 1.5 (median error 18%), while H in Al, N in Fe, O in Ta and Ag in Al were 36 to 70% too weak. Differences between like cases had 13 of 16 signs right, but a median error of 53%, where 50% was allowed. That covers only the hosts Al, Fe, Ni, Cu, Ag, Ta and W. In a test with embedded-atom potentials, this cell bound a vacancy 27% more strongly in Mg and 57% more strongly in Zr than a cell over twice as wide. In 5 DFT repeats, a line at least half as long again changed the binding by 0.015 eV (3%) on average. In 11 random cases, a search twice as wide and from another seed changed none by over 0.03 eV (3%). On nine bindings in Al, Cu, Mo and W, eight of them in smaller cells, r²SCAN in VASP differed by 0.012 eV (2%) on average, and by at most 0.035 eV (9%). On 27 in Al, Nb and Ta it differed by 0.029 eV (4%) on average, and most for Fe, whose moments differed too: by 0.12 eV (14%) in Ta, and by 0.23 eV in Nb, where our DFT code found no binding. In 58 tests of r²SCAN, PBEsol and RPBE on small cells, these settings gave forces within 0.5% of those at 600 eV with the default cores.", "binding_energy_eV": {"PBEsol": 0.42, "r²SCAN": 0.38, "RPBE": 0.32}, "agreement": "All find attraction. They span 0.10 eV, or 27% of their mean size.", "by_place": {"about": "PBEsol's binding at each unlike place that it relaxed, on the relaxations' mesh, plus the finer meshes' change of the best place's binding. So the other rows can be 0.1 eV off.", "columns": ["x from the core's middle (Å)", "y", "the clean site's volume (% over the crystal's)", "nearest atoms", "binding (eV)"], "rows": [[-1.0, 1.3, 21.2, "12 Ru at 2.60–3.12 Å", 0.42], [0.6, 3.3, 9.2, "12 Ru at 2.56–3.11 Å", 0.4], [0.7, 2.0, 11.1, "10 Ru at 2.42–2.98 Å", 0.37], [16.1, 0.2, 0.0, "12 Ru at 2.64–2.71 Å", 0.0, "between the dislocations"], [0.5, -3.6, -5.0, "12 Ru at 2.59–2.66 Å", -0.21]]}, "structures_in_PBEsol": {"about": "Of the main states. Atoms are given in Å from the guest, with z along the line, and at the core y normal to {1-100}. The crystal's nearest neighbours are 2.66 Å apart. A Löwdin charge depends on its basis, and suits only a comparison of the two places.", "clean_core": {"atoms_unlike_the_crystal's_by_common_neighbour_analysis_in_4.25_ang_of_line": {"bcc": 1, "other": 9}}, "at_the_core": {"ang_from_the_core's_middle": 1.6, "side": "away from the extra half-plane (stretched)", "clean_site's_Voronoi_volume_percent_over_the_crystal's": 21.2, "nearest_atoms": "12 Ru at 2.60–3.12 Å", "ang_off_its_site": 0.12, "host_atoms_that_moved_over_0.3_bonds": 0, "Lowdin_charge_e": 0.18, "moment_added_to_the_cell_muB": 0.0, "atoms": ["Mo 0.00 0.00 0.00", "Ru 0.19 -2.59 0.01", "Ru -1.51 2.20 0.01", "Ru 1.70 2.13 0.01", "Ru -1.61 0.74 -2.11", "Ru -1.61 0.73 2.13", "Ru 1.78 0.71 -2.13", "Ru 1.78 0.71 2.14", "Ru -1.01 -1.71 -2.14", "Ru -1.01 -1.71 2.15", "Ru 1.41 -1.66 -2.12", "Ru 1.41 -1.66 2.14", "Ru -3.12 -0.03 0.01", "Ru 3.40 -0.08 0.01", "Ru -2.32 -2.50 0.01", "Ru 0.11 2.81 -2.11", "Ru 0.10 2.81 2.12", "Ru 2.69 -2.55 0.01"]}, "in_the_perfect_crystal": {"nearest_atoms": "12 Ru at 2.64–2.71 Å", "ang_off_its_site": 0.0, "host_atoms_that_moved_over_0.3_bonds": 0, "Lowdin_charge_e": 0.18, "moment_added_to_the_cell_muB": 0.0, "atoms": ["Mo 0.00 0.00 0.00", "Ru -1.35 -0.78 2.13", "Ru -1.35 -0.78 -2.13", "Ru 0.01 1.56 2.13", "Ru 1.36 -0.78 2.13", "Ru 0.01 1.57 -2.13", "Ru 1.36 -0.78 -2.13", "Ru -1.36 2.34 0.00", "Ru 1.35 -2.34 0.00", "Ru -2.70 0.01 0.00", "Ru -1.35 -2.34 0.00", "Ru 2.71 0.01 0.00", "Ru 1.36 2.34 0.00", "Ru -2.68 1.56 -2.12", "Ru 0.01 -3.10 2.12", "Ru -2.68 1.55 2.12", "Ru 0.01 -3.10 -2.12", "Ru 2.70 1.56 -2.12", "Ru 2.70 1.56 2.12"]}}, "run_times": ["PBEsol relaxation of the host alone in the dipole's cell, with a search for lower electronic states, in our DFT code (648 atoms): 195 s on one H200.", "a search of a defect's sites and shapes, with the learned potential PET-MAD, 2 runs (256 to 648 atoms): 225 to 368 s each on 16 vCPUs (AMD EPYC).", "PBEsol relaxation of the defect in the dipole's cell, with a search for lower electronic states, in our DFT code, 5 runs (648 atoms): 145 to 168 s each on one H200.", "PBEsol single point of the host alone in the dipole's cell, on a finer mesh, in our DFT code (648 atoms): 81 s on one H200.", "PBEsol single point of the defect in the dipole's cell, on a finer mesh, in our DFT code, 3 runs (648 atoms): 80 to 88 s each on one H200.", "r²SCAN single point of the defect in the dipole's cell, with a search for lower electronic states, in our DFT code (648 atoms): 256 s on one H200.", "r²SCAN single point of the host alone in the dipole's cell, with a search for lower electronic states, in our DFT code (648 atoms): 259 s on one H200.", "RPBE single point of the defect in the dipole's cell, with a search for lower electronic states, in our DFT code (648 atoms): 147 s on one H100.", "RPBE single point of the host alone in the dipole's cell, with a search for lower electronic states, in our DFT code (648 atoms): 136 s on one H200.", "PBEsol relaxation of the host alone in the perfect supercell, with a search for lower electronic states, in our DFT code (256 atoms): 602 s on 16 vCPUs (AMD EPYC).", "PBEsol relaxation of the defect in the perfect supercell, with a search for lower electronic states, in our DFT code (256 atoms): 772 s on 16 vCPUs (AMD EPYC).", "PBEsol single point of the host alone in the perfect supercell, on a finer mesh, in our DFT code (256 atoms): 25 s on one H200.", "PBEsol single point of the defect in the perfect supercell, on a finer mesh, in our DFT code (256 atoms): 31 s on one H200.", "r²SCAN single point of the defect in the perfect supercell, with a search for lower electronic states, in our DFT code (256 atoms): 1,008 s on 16 vCPUs (AMD EPYC).", "r²SCAN single point of the host alone in the perfect supercell, with a search for lower electronic states, in our DFT code (256 atoms): 907 s on 16 vCPUs (AMD EPYC).", "RPBE single point of the defect in the perfect supercell, with a search for lower electronic states, in our DFT code (256 atoms): 592 s on 16 vCPUs (AMD EPYC).", "RPBE single point of the host alone in the perfect supercell, with a search for lower electronic states, in our DFT code (256 atoms): 582 s on 16 vCPUs (AMD EPYC)."]}